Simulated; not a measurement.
{"material": "amorphous Si₆₀Ta₂₅La₁₅ oxide", "family": "silicate, aluminate and oxynitride glasses", "design": {"Al": 0, "Mg": 0, "Sr": 0, "La": 15, "Y": 0, "Sc": 0, "Ta": 25, "Ti": 0, "nitrogen": 0}, "nominal_atomic_percent": {"Si": 19.67, "Ta": 8.2, "La": 4.92, "O": 67.21}, "method": "One small cell of this glass, which a learned potential quenched from the melt. r²SCAN in the DFT code relaxed the atoms without spin, in a cell whose volume the potential had set, and HSE06 was run on the result. A gap lies between a cell's highest filled and lowest empty levels at Γ, so tail and defect states count. The formation energy is from the elements' crystals and O₂ and N₂ molecules, with no correction. The quench is many orders of magnitude faster than any real melt's, and the glass has no hydrogen or pores, so a deposited film may be denser or lighter. This composition may crystallise or unmix when it is really melted.", "check_against_measurements": "None of these values has been checked against measurements.", "atoms_in_the_cell": {"La": 4, "O": 51, "Si": 15, "Ta": 6}, "shows_crystalline_order": false, "formation_energy_ev_per_atom": -3.046, "r2scan_gap_ev": 4.285, "hse06_gap_ev": 5.437, "relaxation": {"converged": true, "steps": 12, "energy_change_ev": -0.272, "largest_force_left_ev_per_angstrom": 0.042}, "structure_from_the_learned_potential": {"cubic_cell_side_angstrom": 10.541, "positions_angstrom": {"La": [[10.387, 2.127, 9.181], [4.863, 4.848, 2.262], [7.093, 8.57, 2.627], [3.72, 4.477, 6.259]], "O": [[0.179, 4.006, 7.442], [0.964, 4.616, 9.74], [10.394, 6.472, 8.333], [3.328, 5.708, 4.028], [2.843, 0.545, 4.833], [9.218, 1.763, 0.451], [1.61, 7.655, 4.857], [6.835, 2.541, 9.061], [1.097, 6.432, 2.63], [0.874, 3.499, 1.447], [7.439, 9.04, 4.823], [0.22, 1.91, 5.875], [8.827, 1.207, 7.824], [0.035, 9.809, 4.292], [3.201, 4.7, 0.822], [6.437, 7.5, 9.573], [8.509, 4.311, 5.807], [1.8, 0.659, 8.273], [1.003, 9.528, 6.55], [9.642, 7.756, 5.691], [8.463, 5.948, 10.159], [9.165, 7.525, 2.426], [6.943, 0.378, 0.833], [0.743, 9.019, 1.933], [2.343, 5.585, 7.622], [8.954, 10.33, 2.238], [5.909, 4.881, 6.369], [2.213, 2.477, 10.047], [10.063, 3.238, 3.686], [3.49, 1.112, 2.259], [8.879, 8.395, 9.287], [5.436, 2.715, 0.871], [7.854, 2.086, 2.742], [6.635, 4.076, 3.992], [4.39, 3.331, 8.928], [6.87, 9.883, 8.386], [2.778, 2.351, 6.845], [6.48, 6.453, 1.507], [4.56, 2.613, 4.206], [4.162, 0.499, 10.074], [6.057, 4.894, 10.123], [7.008, 1.634, 5.822], [2.09, 2.804, 3.702], [0.61, 1.081, 2.495], [0.182, 7.157, 0.277], [5.852, 0.5, 3.244], [0.983, 5.113, 5.019], [7.44, 6.476, 4.816], [7.483, 7.649, 7.162], [4.971, 1.067, 7.589], [4.997, 9.159, 1.557]], "Si": [[10.514, 10.174, 2.726], [1.787, 6.232, 4.083], [3.285, 1.678, 3.738], [0.727, 2.653, 2.786], [8.007, 7.799, 5.635], [0.918, 5.259, 8.237], [1.946, 3.894, 0.291], [7.089, 4.967, 5.305], [8.233, 1.1, 1.496], [7.394, 8.387, 8.589], [9.63, 6.991, 9.665], [5.696, 3.332, 9.927], [0.109, 7.488, 1.858], [0.41, 8.618, 5.348], [6.888, 6.228, 10.496]], "Ta": [[5.01, 0.401, 1.252], [3.486, 1.616, 8.682], [10.264, 3.773, 5.505], [6.969, 1.139, 7.753], [6.496, 2.028, 4.083], [1.639, 0.79, 6.323]]}}, "structure_relaxed_by_dft": {"cubic_cell_side_angstrom": 10.541, "positions_angstrom": {"La": [[10.359, 2.108, 9.188], [4.8, 4.839, 2.267], [7.18, 8.515, 2.585], [3.759, 4.492, 6.345]], "O": [[0.236, 4.013, 7.41], [0.94, 4.617, 9.744], [10.371, 6.446, 8.327], [3.295, 5.698, 4.122], [2.858, 0.616, 4.813], [9.074, 1.746, 0.391], [1.543, 7.668, 4.821], [6.824, 2.506, 9.052], [1.158, 6.389, 2.596], [0.82, 3.458, 1.396], [7.429, 9.019, 4.777], [0.237, 1.9, 5.884], [8.828, 1.216, 7.773], [10.486, 9.796, 4.27], [3.145, 4.679, 0.836], [6.473, 7.576, 9.633], [8.521, 4.249, 5.791], [1.833, 0.63, 8.257], [1.05, 9.571, 6.503], [9.618, 7.821, 5.784], [8.477, 6.01, 10.198], [9.24, 7.502, 2.413], [6.881, 0.256, 0.967], [0.838, 8.986, 1.96], [2.347, 5.637, 7.654], [9.018, 10.25, 2.118], [5.976, 4.847, 6.383], [2.188, 2.459, 10.02], [10.086, 3.225, 3.687], [3.45, 1.148, 2.244], [8.914, 8.411, 9.262], [5.509, 2.843, 0.885], [7.881, 1.956, 2.794], [6.662, 4.089, 3.954], [4.384, 3.308, 8.946], [6.899, 9.941, 8.461], [2.795, 2.379, 6.872], [6.446, 6.413, 1.484], [4.548, 2.703, 4.169], [4.197, 0.507, 10.132], [6.1, 4.937, 9.943], [6.954, 1.61, 5.81], [2.085, 2.853, 3.655], [0.615, 1.063, 2.48], [0.239, 7.176, 0.246], [5.735, 0.577, 3.288], [0.901, 5.156, 5.012], [7.488, 6.466, 4.85], [7.408, 7.715, 7.165], [4.96, 1.024, 7.62], [4.873, 9.108, 1.677]], "Si": [[0.002, 10.135, 2.703], [1.774, 6.242, 4.087], [3.289, 1.74, 3.718], [0.727, 2.642, 2.759], [7.99, 7.826, 5.655], [0.934, 5.266, 8.245], [1.926, 3.865, 0.267], [7.109, 4.949, 5.284], [8.214, 1.023, 1.495], [7.413, 8.426, 8.611], [9.655, 7.01, 9.66], [5.711, 3.369, 9.909], [0.182, 7.47, 1.839], [0.383, 8.659, 5.353], [6.885, 6.236, 10.477]], "Ta": [[4.949, 0.305, 1.341], [3.516, 1.568, 8.721], [10.279, 3.768, 5.506], [6.977, 1.144, 7.737], [6.482, 2.055, 4.077], [1.691, 0.836, 6.315]]}}, "run_times": ["a learned potential's quench at 7 K/ps in LAMMPS, 4 melts to a run, 4 runs (396 to 400 atoms): 3,525 to 4,287 s each on 4 vCPUs (AMD EPYC, Intel Xeon).", "a learned potential's quench of 6 small cells in LAMMPS (79 atoms): 254 s on 4 vCPUs (AMD EPYC).", "r²SCAN relaxation, 6 runs (76 to 79 atoms): 44 to 79 s each on 16 vCPUs (AMD EPYC, Intel Xeon).", "r²SCAN single point, 6 runs (76 to 79 atoms): 5 to 12 s each on 16 vCPUs (AMD EPYC, Intel Xeon).", "HSE06 single point, 6 runs (76 to 79 atoms): 14 to 29 s each on 16 vCPUs (AMD EPYC, Intel Xeon)."]}